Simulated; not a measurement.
{"formula": "Fr2RbH3", "space_group": "I4/mmm", "property": "orbital make-up of the electronic states", "method": {"name": "r²SCAN+rVV10, with Löwdin's projections of the states", "program": "our DFT code", "known_error": "In our tests on 61 crystals, our DFT code and VASP agreed within 0.05 eV on a centre and 1 point on a share nine times in ten, but another choice of orbitals often changes a share by 10 to 60% of itself, and typically moves a centre by 0.1 eV, or by 0.3 for an early metal's d and 0.7 for a metal's p."}, "notes": ["Our DFT code projects the states on free atoms' orbitals, made orthogonal by Löwdin's method, and our own script averages over energy, so counts and shares are approximate.", "A shell's centre is the mean energy of the middle 80% of its filled states, over all its element's atoms, and its marks are the means around their 10% and 90% points. Its count includes its share of the bonds, so a formally empty shell has one too.", "Energies are from the valence-band top, and states are counted down to −12 eV, or −17 for Rb 4p. A shell may have gaps between its marks, so its centre is a mean and needn't be a level. Weight in a distant band can pull a mark far out, and the centre too.", "The shares of the highest filled and the lowest empty state are means over any states that are degenerate with them. Those within 0.3 eV can differ, since a flatter band nearby can outweigh that state.", "These states are calculated without spin–orbit coupling, which would split Rb 4p.", "The remaining notes are on the crystal's structure and ground state.", "Nearly all the compounds of Fr from which the hull is built are copies of like elements' compounds, so a missing competing phase is likelier than usual.", "The gap in r²SCAN+rVV10 is typically 20 to 30% too narrow, by our tests."], "caution": "Some of these results are doubtful; see the notes after them.", "values": {"filled_shells": {"Rb 4p": {"electrons_per_atom": 6.0, "centre_eV": -11.01, "lower_mark_eV": -11.1, "upper_mark_eV": -10.9}, "H 1s": {"electrons_per_atom": 1.6, "centre_eV": -0.75, "lower_mark_eV": -1.7, "upper_mark_eV": -0.3}}, "shares_within_0.3_eV_of_the_valence_band_top_percent": {"H 1s": 86, "the rest": 14}, "shares_within_0.3_eV_of_the_conduction_band_bottom_percent": {"H 1s": 3, "the rest": 97}, "shares_of_the_highest_filled_state_percent": {"H 1s": 91, "the rest": 9}, "shares_of_the_lowest_empty_state_percent": {"the rest": 100}}, "structure": {"cell": {"a": 4.435, "c": 18.738}, "sites": [["Fr", "4e", 0, 0, 0.332], ["Rb", "2a", 0, 0, 0], ["H", "2b", 0, 0, 0.5], ["H", "4e", 0, 0, 0.1573]], "relaxed_in": "r²SCAN+rVV10", "starting_structure": "a guess, made by putting other elements into another crystal's structure, with its cell estimated from like compounds, by learned potentials and a fit to DFT's volumes"}, "ground_state": {"method": "r²SCAN+rVV10", "program": "our DFT code", "energy_above_hull_meV_per_atom": 11, "magnetic_order": "none"}, "notes_on_the_results": {"notes": ["The highest energy at which Rb 4p holds most of the states is −10.87 eV, and the next band begins 2.70 eV above that.", "The rest of the states lies in shells that aren't named, such as most elements' outer s, or in no orbital, as between the atoms. At the conduction-band bottom it is so large that the named shells are a poor description. Most metals' empty p shells aren't projected on, so their neighbours' counts and shares take in part of that weight."]}, "run_times": {"this_property": ["Our DFT code, r²SCAN+rVV10 single point with density of states (6 atoms, 6×6×6 k-mesh, 13×13×13 k-mesh for the density of states): 13 s on 16 vCPUs (Intel Xeon)."]}}